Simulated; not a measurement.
{"step": "SiH3F* → SiH2F* + H*", "face": "NbSi₂(10-12)", "method": "r²SCAN+rVV10 single points in two plane-wave PAW programs, our DFT code and VASP 6.6.1 (at 600 eV, mostly on its GW or hard potentials, with real-space projectors and from a rough start in RPBE), on a saddle and the minima on its two sides, as rev-vdW-DF2 made them from a learned potential's path. They share the slab of 87 atoms, the k-mesh and the smearing. Both values are without spin, so that they can be compared. rev-vdW-DF2 found no moment at the saddle, though r²SCAN may have a lower, magnetic state. The minima needn't be the lowest states of the reactants and products, and a star marks what is adsorbed. This tests the programs, and says nothing of the functional's own error.", "bonded": {"before": "Si to 2 Nb and 1 Si; H to 1 Nb (×2)", "top": "Si to 2 Nb and 1 Si; H to 1 Nb (×2)", "after": "Si to 2 Nb and 1 Si; H to 1 Nb; H to 1 Nb and 1 Si"}, "top_above_the_minimum_before_it_eV": {"our DFT code": 0.061, "VASP": 0.064, "difference": "0.003 eV, of values near zero"}, "top_above_the_minimum_after_it_eV": {"our DFT code": 0.312, "VASP": 0.315, "difference": "0.003 eV, 1.0% of their mean size"}, "run_times": ["r²SCAN+rVV10 single point on a slab in our DFT code, with a search for lower electronic states, 3 runs (92 atoms): 132 to 162 s each on 16 vCPUs (AMD EPYC)."]}